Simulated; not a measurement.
{"material": "P6₃/mmc CuAlO₂(11-20) on Pbca HfO₂(011)", "family": "junctions of semiconductors and insulators", "design": {"substrate": "HfO2 Pbca", "film": "CuAlO2 P6_3/mmc", "fit": 1}, "method": "One abrupt interface between two stoichiometric slabs in vacuum, at 0 K, with the film strained to the substrate. Indices are on the axes of each space group's standard setting. Each crystal was relaxed beforehand in r²SCAN+rVV10 in VASP. The learned potential PET-MAD ranked its faces and endings, and with D3 chose the arrangement, and but for magnetic metals and some other magnets set the film's thinning and inner displacements and each slab's far face, which DFT holds as they are. r²SCAN+rVV10 in our DFT code (PAW, 480 eV, dipole correction) relaxed up to 6 Å on each side of the interface, and the same atoms of each slab alone, for up to three pairs of endings. The values are those of the pair with the highest work of separation less the cost of its two cuts, which is the potential's less what the bare slabs gain in DFT. Band edges are those of the unstrained bulk crystals in HSE06, plus any spin–orbit shift from r²SCAN in VASP, lined up by the atoms' potentials in each slab's middle, and followed to the interface along any field there.", "check_against_measurements": {"summary": "The valence offsets were compared with published measurements on 103 pairs, whatever face was measured, and the conduction offsets on 40, many of them derived from measured gaps. They were 0.91 and 0.93 eV off (root mean square). Half of the valence offsets were within 0.38 eV, but 19 missed by over 1 eV, and the worst by 3.9 eV. Sorted afterwards, those with a face that is said to be made neutral by a partly filled plane, or with a warning of a field, did no better than predicting no change, and those with a gap of over 6 eV were about 1.2 eV off. The work and the dipole are unchecked. About a fifth of the library was added after this comparison: most of its magnets, ordered alloys and semimetals, every crystal of over 24 atoms, and those with Pr, Nd or a noble gas.", "properties": {"valence offset": {"bar": "missed, with a mean error in a change of 0.92 eV, against a bar of 0.35 and 1.76 for predicting no change", "least_change_taken_as_resolved": "0.95 eV"}, "conduction offset": {"bar": "missed, with a mean error in a change of 0.70 eV, against a bar of 0.35 and 1.42 for predicting no change", "least_change_taken_as_resolved": "0.95 eV"}}}, "warnings": ["Nothing tests how far the two crystals would react in time, or whether this interface could be grown. Other faces, endings or oxygen contents can give very different values."], "substrate": {"formula": "HfO2", "space_group": "Pbca", "lattice_lengths_A": [5.037, 9.968, 5.214], "face": "(011)", "cells_in_the_ending": 1, "outer_planes_before_relaxing": "HfO, HfO₂ at 0.4 Å, O₃ at 0.8 Å, HfO at 1.2 Å", "on_the_relaxed_bare_face": "each element's outermost atom lies at a depth of 0.0 Å for O and 0.7 Å for Hf", "hse06_gap_eV": 6.01, "r2scan_rvv10_gap_without_spin_orbit_coupling_eV": 4.88, "spin_orbit_coupling_included": true, "bare_ionisation_energy_eV": 7.66, "bare_electron_affinity_eV": 1.66}, "film": {"formula": "CuAlO2", "space_group": "P6_3/mmc", "lattice_lengths_A": [2.834, 2.834, 11.297], "face": "(11-20)", "cells_in_the_ending": 1, "outer_planes_before_relaxing": "Cu₂Al₂O₄, Cu₂Al₂O₄ at 1.4 Å, Cu₂Al₂O₄ at 2.8 Å", "on_the_relaxed_bare_face": "each element's outermost atom lies at a depth of 0.0 Å for O, 0.1 Å for Cu and 0.3 Å for Al", "note": "The lattice lengths are the unstrained crystal's, and the bare levels the strained film's.", "hse06_gap_eV": 3.5, "r2scan_rvv10_gap_without_spin_orbit_coupling_eV": 2.26, "spin_orbit_coupling_included": true, "bare_ionisation_energy_eV": 5.64, "bare_electron_affinity_eV": 2.14}, "fit": "1 cell of CuAlO₂(11-20) on 1 of HfO₂(011), with [1-100] along [100], in 56.7 Å² and 200 atoms; the film is strained by +2.6% and −0.4% in the plane and −0.5% along its normal", "values": {"valence_offset_eV": 1.7, "conduction_offset_eV": -0.81, "work_of_separation_J_per_m2": 2.03, "shortest_distance_across_A": 1.77, "interface_dipole_eV": -0.32, "alignment": "straddling (type I), with the lower conduction edge in CuAlO₂ and the higher valence edge in CuAlO₂"}, "standard_errors": {}, "definitions": {"valence_offset_eV": "The film's valence edge less the substrate's.", "conduction_offset_eV": "The film's conduction edge less the substrate's.", "work_of_separation_J_per_m2": "The energy to part the interface into two relaxed slabs, with the film still strained.", "shortest_distance_across_A": "The shortest distance between an atom of the substrate and one of the film.", "interface_dipole_eV": "How far joining raises the film's levels against the substrate's, from where a common vacuum level puts them."}, "search": ["the learned potential PET-MAD, with D3's dispersion, relaxed 32 placings, and has a work of separation of 2.09 J/m² for this one", "HfO₂ ends, before relaxing and in one cell of its face, in HfO, HfO₂ at 0.4 Å, O₃ at 0.8 Å, HfO at 1.2 Å", "CuAlO₂ ends, before relaxing and in one cell of its face, in Cu₂Al₂O₄, Cu₂Al₂O₄ at 1.4 Å, Cu₂Al₂O₄ at 2.8 Å"], "other_endings": [], "bonding": "shortest distance across 1.77 Å (Al–O, the film's atom first); contacts within 1.17 times their covalent radii and 0.7 Å of both atoms' shortest: Al–O 3.5 per nm² at 1.77–1.80 Å, O–Hf 5.3 per nm² at 2.13–2.80 Å, Cu–Hf 3.5 per nm² at 2.75–2.78 Å", "structure": {"cell_A": [[5.037, 0.0, 0.0], [0.0, 11.249, 0.0], [0.0, 0.0, 50.4]], "symbols": "Hf O Hf O O O O O O Hf O Hf Hf O Hf O O O O O O Hf O Hf Hf O Hf O O O O O O Hf O Hf Hf O Hf O O O O O O Hf O Hf Hf O Hf O O O O O O Hf O Hf Hf O Hf O O O O O O Hf O Hf Hf O Hf O O O O O O Hf O Hf Hf O Hf O O O O O O Hf O Hf Cu Cu Al Al O O O O Cu Cu Al Al O O O O Cu Cu Al Al O O O O Cu Cu Al Al O O O O Cu Cu Al Al O O O O Cu Cu Al Al O O O O Cu Cu Al Al O O O O Cu Cu Al Al O O O O Cu Cu Al Al O O O O Cu Cu Al Al O O O O Cu Cu Al Al O O O O Cu Cu Al Al O O O O Cu Cu Al Al O O O O", "substrate_atoms": 96, "positions_from_the_learned_potential_A": [[4.28, 10.66, 7.76], [0.53, 0.67, 6.97], [1.38, 4.96, 7.67], [2.39, 6.56, 7.11], [2.56, 3.29, 7.75], [0.1, 3.3, 7.87], [2.68, 9.3, 8.05], [0.12, 8.84, 7.91], [4.64, 5.66, 8.31], [3.68, 7.47, 8.36], [3.07, 0.69, 8.68], [1.3, 1.78, 8.46], [3.85, 3.84, 9.35], [2.06, 5.07, 9.51], [1.35, 9.25, 9.65], [0.37, 11.08, 9.45], [0.03, 7.66, 10.12], [2.56, 7.58, 10.13], [0.06, 2.3, 10.21], [2.56, 2.43, 10.39], [3.1, 10.03, 10.64], [3.75, 0.72, 10.7], [4.47, 5.0, 10.98], [1.21, 6.14, 11.05], [3.83, 8.39, 11.73], [0.64, 9.46, 11.72], [1.23, 2.57, 12.05], [1.88, 4.49, 12.16], [2.51, 0.84, 12.36], [5.02, 0.79, 12.47], [2.51, 6.88, 12.58], [5.02, 6.82, 12.69], [4.37, 3.17, 12.91], [3.75, 5.11, 12.99], [3.18, 9.52, 13.29], [1.29, 10.56, 13.31], [3.75, 1.52, 14.05], [1.86, 2.56, 14.07], [1.29, 6.97, 14.38], [0.66, 8.91, 14.45], [0.01, 5.26, 14.67], [2.53, 5.2, 14.78], [0.01, 0.05, 14.89], [2.53, 11.24, 15.0], [3.18, 7.59, 15.22], [3.81, 9.52, 15.3], [4.37, 2.69, 15.6], [1.23, 3.73, 15.62], [3.81, 5.94, 16.36], [0.66, 6.98, 16.38], [1.23, 0.14, 16.69], [1.86, 2.08, 16.76], [2.51, 9.67, 16.98], [5.02, 9.62, 17.09], [2.51, 4.47, 17.2], [5.02, 4.41, 17.31], [4.37, 0.75, 17.53], [3.75, 2.69, 17.61], [3.18, 7.11, 17.91], [1.29, 8.15, 17.93], [3.75, 10.35, 18.67], [1.86, 0.14, 18.69], [1.29, 4.56, 19.0], [0.66, 6.49, 19.07], [0.01, 2.84, 19.29], [2.53, 2.78, 19.4], [0.01, 8.88, 19.51], [2.54, 8.81, 19.62], [3.16, 5.17, 19.84], [3.82, 7.09, 19.9], [4.39, 0.22, 20.27], [1.21, 1.28, 20.25], [3.82, 3.53, 20.96], [0.62, 4.62, 21.01], [1.25, 8.96, 21.27], [1.93, 10.88, 21.34], [2.53, 7.27, 21.61], [5.02, 7.3, 21.67], [2.47, 2.08, 21.88], [5.01, 2.0, 21.93], [4.6, 9.75, 22.49], [3.68, 0.36, 22.34], [3.13, 4.64, 22.51], [1.3, 5.78, 22.59], [3.71, 7.88, 23.32], [1.83, 8.89, 23.31], [1.28, 2.12, 23.65], [0.59, 4.05, 23.67], [4.87, 0.72, 24.09], [2.29, 0.32, 23.91], [0.01, 6.49, 24.01], [2.58, 6.39, 24.26], [2.86, 3.04, 24.75], [3.9, 4.8, 24.39], [4.0, 9.21, 24.92], [0.78, 10.18, 24.39], [1.58, 0.36, 43.37], [4.49, 5.98, 43.37], [3.03, 3.17, 43.17], [3.03, 8.8, 43.17], [1.56, 2.22, 43.43], [4.51, 4.12, 43.43], [4.5, 7.85, 43.43], [1.56, 9.74, 43.43], [3.9, 0.36, 41.89], [2.17, 5.98, 41.89], [0.52, 3.17, 42.11], [0.51, 8.8, 42.12], [3.93, 2.19, 41.95], [2.14, 4.15, 41.95], [2.13, 7.82, 41.95], [3.93, 9.78, 41.95], [1.37, 0.36, 40.57], [4.7, 5.99, 40.57], [3.03, 3.17, 40.51], [3.03, 8.8, 40.51], [1.37, 2.22, 40.58], [4.7, 4.12, 40.58], [4.7, 7.85, 40.58], [1.37, 9.75, 40.58], [3.87, 0.36, 39.14], [2.2, 5.99, 39.13], [0.51, 3.17, 39.17], [0.51, 8.8, 39.17], [3.87, 2.22, 39.14], [2.19, 4.13, 39.14], [2.19, 7.84, 39.14], [3.87, 9.76, 39.14], [1.35, 0.36, 37.74], [4.72, 5.99, 37.74], [3.03, 3.17, 37.74], [3.03, 8.8, 37.74], [1.35, 2.21, 37.74], [4.72, 4.13, 37.73], [4.71, 7.84, 37.74], [1.35, 9.76, 37.74], [3.87, 0.36, 36.33], [2.2, 5.99, 36.33], [0.52, 3.17, 36.33], [0.51, 8.8, 36.33], [3.87, 2.21, 36.33], [2.2, 4.13, 36.32], [2.2, 7.84, 36.33], [3.87, 9.76, 36.33], [1.35, 0.36, 34.92], [4.72, 5.99, 34.92], [3.03, 3.17, 34.92], [3.03, 8.8, 34.92], [1.35, 2.21, 34.92], [4.72, 4.13, 34.91], [4.71, 7.84, 34.92], [1.35, 9.76, 34.92], [3.87, 0.36, 33.51], [2.2, 5.99, 33.51], [0.52, 3.17, 33.51], [0.51, 8.8, 33.51], [3.87, 2.21, 33.51], [2.2, 4.13, 33.5], [2.2, 7.84, 33.51], [3.87, 9.76, 33.51], [1.35, 0.36, 32.1], [4.72, 5.99, 32.1], [3.03, 3.17, 32.1], [3.03, 8.8, 32.1], [1.35, 2.21, 32.1], [4.72, 4.13, 32.09], [4.71, 7.84, 32.1], [1.35, 9.76, 32.1], [3.87, 0.36, 30.69], [2.2, 5.98, 30.68], [0.49, 3.16, 30.66], [0.54, 8.8, 30.68], [3.84, 2.21, 30.68], [2.17, 4.13, 30.67], [2.22, 7.84, 30.69], [3.89, 9.76, 30.69], [1.36, 0.34, 29.3], [4.71, 5.96, 29.34], [2.97, 3.16, 29.27], [3.1, 8.77, 29.28], [1.31, 2.2, 29.28], [4.65, 4.1, 29.24], [4.76, 7.82, 29.35], [1.42, 9.73, 29.24], [3.91, 0.32, 27.93], [2.18, 5.95, 27.86], [0.41, 3.13, 27.75], [0.62, 8.71, 27.82], [3.8, 2.16, 27.85], [2.07, 4.09, 27.8], [2.27, 7.82, 27.84], [4.0, 9.75, 27.86], [1.51, 0.27, 26.72], [4.65, 5.89, 26.82], [2.87, 2.98, 26.51], [3.27, 8.75, 26.49], [1.28, 2.08, 26.51], [4.44, 4.11, 26.43], [4.71, 7.66, 26.74], [1.56, 9.68, 26.33]], "relaxed_positions_A": [[4.28, 10.66, 7.76], [0.53, 0.67, 6.97], [1.38, 4.96, 7.67], [2.39, 6.56, 7.11], [2.56, 3.29, 7.75], [0.1, 3.3, 7.87], [2.68, 9.3, 8.05], [0.12, 8.84, 7.91], [4.64, 5.66, 8.31], [3.68, 7.47, 8.36], [3.07, 0.69, 8.68], [1.3, 1.78, 8.46], [3.85, 3.84, 9.35], [2.06, 5.07, 9.51], [1.35, 9.25, 9.65], [0.37, 11.08, 9.45], [0.03, 7.66, 10.12], [2.56, 7.58, 10.13], [0.06, 2.3, 10.21], [2.56, 2.43, 10.39], [3.1, 10.03, 10.64], [3.75, 0.72, 10.7], [4.47, 5.0, 10.98], [1.21, 6.14, 11.05], [3.83, 8.39, 11.73], [0.64, 9.46, 11.72], [1.23, 2.57, 12.05], [1.88, 4.49, 12.16], [2.51, 0.84, 12.36], [5.02, 0.79, 12.47], [2.51, 6.88, 12.58], [5.02, 6.82, 12.69], [4.37, 3.17, 12.91], [3.75, 5.11, 12.99], [3.18, 9.52, 13.29], [1.29, 10.56, 13.31], [3.75, 1.52, 14.05], [1.86, 2.56, 14.07], [1.29, 6.97, 14.38], [0.66, 8.91, 14.45], [0.01, 5.26, 14.67], [2.53, 5.2, 14.78], [0.01, 0.05, 14.89], [2.53, 11.24, 15.0], [3.18, 7.59, 15.22], [3.81, 9.52, 15.3], [4.37, 2.69, 15.6], [1.23, 3.73, 15.62], [3.81, 5.94, 16.36], [0.66, 6.98, 16.38], [1.23, 0.14, 16.69], [1.86, 2.08, 16.76], [2.51, 9.67, 16.98], [5.02, 9.62, 17.09], [2.51, 4.47, 17.2], [5.02, 4.41, 17.31], [4.37, 0.75, 17.53], [3.75, 2.69, 17.61], [3.18, 7.11, 17.91], [1.29, 8.15, 17.93], [3.75, 10.35, 18.67], [1.86, 0.14, 18.69], [1.29, 4.56, 19.0], [0.66, 6.49, 19.07], [0.01, 2.84, 19.29], [2.53, 2.78, 19.4], [0.01, 8.88, 19.51], [2.54, 8.81, 19.61], [3.17, 5.17, 19.83], [3.82, 7.09, 19.91], [4.38, 0.23, 20.26], [1.21, 1.29, 20.26], [3.82, 3.52, 20.97], [0.63, 4.61, 21.01], [1.24, 8.96, 21.27], [1.92, 10.88, 21.34], [2.53, 7.27, 21.6], [5.02, 7.29, 21.66], [2.47, 2.09, 21.89], [5.01, 1.99, 21.93], [4.59, 9.75, 22.48], [3.68, 0.36, 22.34], [3.14, 4.65, 22.5], [1.3, 5.78, 22.59], [3.72, 7.87, 23.32], [1.82, 8.89, 23.3], [1.27, 2.11, 23.67], [0.59, 4.05, 23.66], [4.85, 0.71, 24.09], [2.28, 0.31, 23.9], [0.01, 6.49, 24.0], [2.58, 6.39, 24.25], [2.87, 3.04, 24.72], [3.91, 4.81, 24.41], [4.0, 9.2, 24.91], [0.79, 10.18, 24.4], [1.59, 0.34, 43.35], [4.49, 5.97, 43.35], [3.04, 3.16, 43.15], [3.04, 8.78, 43.15], [1.57, 2.21, 43.41], [4.51, 4.1, 43.41], [4.51, 7.83, 43.41], [1.57, 9.73, 43.41], [3.9, 0.35, 41.87], [2.17, 5.97, 41.87], [0.52, 3.16, 42.1], [0.52, 8.78, 42.1], [3.94, 2.18, 41.93], [2.14, 4.14, 41.93], [2.14, 7.8, 41.93], [3.94, 9.76, 41.93], [1.37, 0.35, 40.55], [4.7, 5.97, 40.55], [3.04, 3.16, 40.49], [3.04, 8.78, 40.49], [1.37, 2.21, 40.56], [4.7, 4.11, 40.56], [4.7, 7.83, 40.56], [1.37, 9.73, 40.56], [3.88, 0.35, 39.12], [2.2, 5.97, 39.12], [0.52, 3.16, 39.15], [0.52, 8.79, 39.16], [3.88, 2.2, 39.12], [2.2, 4.12, 39.12], [2.2, 7.83, 39.12], [3.88, 9.74, 39.12], [1.35, 0.35, 37.72], [4.72, 5.97, 37.72], [3.04, 3.16, 37.72], [3.04, 8.78, 37.72], [1.35, 2.2, 37.72], [4.72, 4.12, 37.71], [4.72, 7.83, 37.72], [1.36, 9.74, 37.72], [3.87, 0.35, 36.31], [2.2, 5.97, 36.31], [0.52, 3.16, 36.31], [0.52, 8.78, 36.31], [3.87, 2.2, 36.31], [2.2, 4.12, 36.3], [2.2, 7.83, 36.31], [3.88, 9.74, 36.31], [1.35, 0.35, 34.9], [4.72, 5.97, 34.9], [3.04, 3.16, 34.9], [3.04, 8.78, 34.9], [1.35, 2.2, 34.9], [4.72, 4.12, 34.9], [4.72, 7.83, 34.9], [1.36, 9.74, 34.9], [3.87, 0.35, 33.49], [2.2, 5.97, 33.49], [0.52, 3.16, 33.49], [0.52, 8.78, 33.49], [3.87, 2.2, 33.49], [2.2, 4.12, 33.48], [2.2, 7.83, 33.49], [3.88, 9.74, 33.49], [1.35, 0.35, 32.08], [4.72, 5.97, 32.08], [3.04, 3.16, 32.08], [3.04, 8.78, 32.08], [1.35, 2.2, 32.08], [4.72, 4.12, 32.08], [4.72, 7.83, 32.08], [1.36, 9.74, 32.08], [3.87, 0.35, 30.68], [2.2, 5.97, 30.66], [0.49, 3.15, 30.64], [0.55, 8.78, 30.67], [3.85, 2.2, 30.66], [2.17, 4.11, 30.65], [2.23, 7.82, 30.67], [3.9, 9.75, 30.67], [1.37, 0.32, 29.29], [4.71, 5.94, 29.34], [2.97, 3.14, 29.25], [3.11, 8.75, 29.27], [1.31, 2.18, 29.25], [4.65, 4.08, 29.22], [4.77, 7.81, 29.33], [1.42, 9.71, 29.23], [3.92, 0.31, 27.92], [2.19, 5.93, 27.86], [0.42, 3.11, 27.74], [0.62, 8.69, 27.81], [3.81, 2.14, 27.83], [2.08, 4.07, 27.77], [2.28, 7.8, 27.83], [4.0, 9.73, 27.85], [1.5, 0.26, 26.73], [4.66, 5.88, 26.82], [2.88, 2.97, 26.49], [3.27, 8.73, 26.49], [1.28, 2.07, 26.47], [4.45, 4.1, 26.41], [4.72, 7.65, 26.72], [1.56, 9.66, 26.32]], "largest_force_eV_per_A": 0.019}, "run_times": ["structure search with the learned potential PET-MAD and D3 (200 atoms): 360 s on 16 vCPUs (Intel Xeon).", "r²SCAN+rVV10 potentials and edges of a bulk crystal in our DFT code, 2 runs (8 to 24 atoms): 6 to 12 s each on 16 vCPUs (Intel Xeon).", "HSE06 band edges of a bulk crystal in our DFT code (24 atoms): 25 s on 60 vCPUs (AMD EPYC).", "HSE06 band edges of a bulk crystal in our DFT code (8 atoms): 10 s on 16 vCPUs (Intel Xeon).", "r²SCAN+rVV10 relaxation of a slab in our DFT code, 3 runs (96 to 200 atoms): 111 to 1,080 s each on 16 vCPUs (AMD EPYC).", "r²SCAN+rVV10 single point of a slab in our DFT code, 3 runs (96 to 200 atoms): 61 to 289 s each on 16 vCPUs (AMD EPYC)."]}